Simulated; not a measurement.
{"series": "Ordered monolayers: R–SH → RS* + H*; bare Cu₂O(111); 4.84 molecules per nm²", "what_changes": "the tail", "about": "These values are gathered from the members' own records, and the series may have further members that aren't given here. A pair of members is compared in the methods that have both. The methods disagree on it if two put it in opposite orders, each by more than any stated margin, and it's otherwise too close to tell if one is within that margin. Signs are counted likewise. A percentage is null where the mean size is within the margin. Agreement between methods doesn't show that they're right.", "quantities": [{"quantity": "the energy of the equation, per molecule, in eV", "members": [{"member": "R = ethyl", "note": "The molecules have pulled 2 Cu a cell out of the face, so they may go on to etch it.", "rev-vdW-DF2": -1.79, "r²SCAN+rVV10": -1.93, "optB88-vdW": -1.88, "BEEF-vdW": -1.53}, {"member": "R = butyl", "note": "The molecules have pulled 1 Cu a cell out of the face, so they may go on to etch it.", "rev-vdW-DF2": -1.9, "r²SCAN+rVV10": -2.05, "optB88-vdW": -2.06, "BEEF-vdW": -1.62}, {"member": "R = phenyl", "note": "The molecules have pulled 2 Cu a cell out of the face, so they may go on to etch it.", "rev-vdW-DF2": -1.88, "r²SCAN+rVV10": -2.05, "optB88-vdW": -2.05, "BEEF-vdW": -1.48}, {"member": "R = benzyl", "note": "The molecules have pulled 2 Cu a cell out of the face, so they may go on to etch it.", "rev-vdW-DF2": -1.99, "r²SCAN+rVV10": -2.16, "optB88-vdW": -2.18, "BEEF-vdW": -1.59}, {"member": "R = octyl", "note": "The molecules have pulled 2 Cu a cell out of the face, so they may go on to etch it.", "rev-vdW-DF2": -2.24, "r²SCAN+rVV10": -2.38, "optB88-vdW": -2.55, "BEEF-vdW": -1.88}, {"member": "R = 11-aminoundecyl", "note": "The molecules have pulled 2 Cu a cell out of the face, so they may go on to etch it.", "rev-vdW-DF2": -2.62, "r²SCAN+rVV10": -2.77, "optB88-vdW": -3.06, "BEEF-vdW": -2.17}, {"member": "R = 11-hydroxyundecyl", "note": "The molecules have pulled 1 Cu a cell out of the face, so they may go on to etch it.", "rev-vdW-DF2": -2.62, "r²SCAN+rVV10": -2.78, "optB88-vdW": -3.04, "BEEF-vdW": -2.18}, {"member": "R = undec-10-enyl", "note": "The molecules have pulled 2 Cu a cell out of the face, so they may go on to etch it.", "rev-vdW-DF2": -2.4, "r²SCAN+rVV10": -2.56, "optB88-vdW": -2.79, "BEEF-vdW": -2.0}, {"member": "R = undecyl", "note": "The molecules have pulled 2 Cu a cell out of the face, so they may go on to etch it.", "rev-vdW-DF2": -2.51, "r²SCAN+rVV10": -2.65, "optB88-vdW": -2.92, "BEEF-vdW": -2.09}, {"member": "R = biphenyl-4-yl", "note": "The molecules have pulled 2 Cu a cell out of the face, so they may go on to etch it.", "rev-vdW-DF2": -2.14, "r²SCAN+rVV10": -2.33, "optB88-vdW": -2.44, "BEEF-vdW": -1.59}, {"member": "R = dodecyl", "note": "The molecules have pulled 2 Cu a cell out of the face, so they may go on to etch it.", "rev-vdW-DF2": -2.54, "r²SCAN+rVV10": -2.67, "optB88-vdW": -2.99, "BEEF-vdW": -2.1}], "agreement": {"margin": 0.1, "r²SCAN+rVV10 against rev-vdW-DF2": {"on_each_member's_sign": {"agree": 11, "disagree": 0}, "on_each_pair's_order": {"agree": 46, "disagree": 0, "too_close_to_tell": 9}, "mean_difference": -0.155, "mean_absolute_difference_as_percent_of_the_mean_size": 6.9, "mean_absolute_difference_in_changes_between_members_as_percent_of_their_mean_size": 5.4}, "optB88-vdW against rev-vdW-DF2": {"on_each_member's_sign": {"agree": 11, "disagree": 0}, "on_each_pair's_order": {"agree": 47, "disagree": 0, "too_close_to_tell": 8}, "mean_difference": -0.303, "mean_absolute_difference_as_percent_of_the_mean_size": 13.5, "mean_absolute_difference_in_changes_between_members_as_percent_of_their_mean_size": 40.7}, "BEEF-vdW against rev-vdW-DF2": {"on_each_member's_sign": {"agree": 11, "disagree": 0}, "on_each_pair's_order": {"agree": 38, "disagree": 0, "too_close_to_tell": 17}, "mean_difference": 0.4, "mean_absolute_difference_as_percent_of_the_mean_size": 17.9, "mean_absolute_difference_in_changes_between_members_as_percent_of_their_mean_size": 23.9}}}, {"quantity": "the change of work function, in eV"}]}